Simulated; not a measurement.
{"capacitor": "A film of wurtzite Al₀.₆₇Sc₀.₃₃N (0001), 8 cation planes thick, at the polar bulk's lattice, between Ta-ended TaN(111) electrodes, polarised upwards, with one N vacancy in the outermost layer at the top face", "model": "It's a periodic stack at 0 K, which starts as one domain with abrupt, coherent interfaces, though the search may move their outermost anions. One slab of the electrode joins the film's top to the next image's bottom, which shorts the capacitor. The cell's area is 55.3 Å², each plane has 6 of the film's cations, and the electrodes are strained onto it. The alloy is one ordered arrangement, with the same composition in every layer, and its rarer cations in zigzag chains of neighbours across the film, so its gap can differ from a random alloy's. Unless a change is named, the film starts stoichiometric, in whole bilayers. Polarisation is counted from the flat, layered form's, so it points to the metal-polar face.", "method": "Plane-wave PAW DFT in VASP 6.6.1 at 520 eV, with 3 irreducible k-points, Gaussian smearing of 0.15 eV and no spin. For each face the learned potential PET-MAD proposed structures, from a basin-hopping search of the registry and the outermost atoms' places, at one orientation of the electrode. Where it found several low ones, they were ranked by three DFT steps each, in a film of 6 cation planes whose middle was held as in the bulk. The whole stack's atoms and its third cell vector were then relaxed in r²SCAN+rVV10, with PET-MAD proposing the steps. Every other method is a single point on that structure. In that relaxed stack PET-MAD tried 6 anions to take. After three DFT steps its best starts had 0.00 eV, 0.19 eV, 0.04 eV and 0.00 eV (from the unrelaxed site) over the one that was relaxed in r²SCAN+rVV10, as a neutral cell. The defect repeats every 55 Å² (1.8×10¹⁴ cm⁻²), with its nearest image 5.6 Å away. A defect can trade electrons with the electrodes, and a charged one is then a sheet of charge, which can cost more than a dilute one would. The N goes to N₂ at 0 K, with no zero-point energy or correction of the molecule's binding. Where atoms took each other's sites, the defect is given where it ended. The emptied site is carried with the cation planes beside it. The bands' shifts are those of the electrostatic potential at the cations. A barrier is the distance from the Fermi level to the film's band edge, extrapolated to its outermost cations along the straight line of the electrostatic potential at its middle's atoms, whose slope is the field. In a polar (001) fluorite that line is fitted with a tail from each face, which falls to 31% a plane, so its field is the one that the middle would have without the faces' distortions. r²SCAN+rVV10's edges are those of a crystal that repeats the film's middle, on a Γ-centred mesh and without spin–orbit coupling. A layer's offset is null where it lacks a fifth or more of the bulk's anions.", "known_errors": "These energies have no measured values to be checked against. Faces of nearly the same energy can have very different barriers, and the search can miss a lower one. Between HfO₂, Hf₀.₅Zr₀.₅O₂ and ZrO₂ on one electrode, beyond the usual shift between those films, 30% of the barriers differed by over 0.25 eV (14% of their mean), and the worst by 2.5 eV, which can reverse the change on switching. So such a difference may come from the face that was found, and not from the film or electrode.", "numerical_checks": "The relaxation took 5 DFT points, and left a largest force of 0.023 eV/Å. A single point with spin ended with no moment over 0.05 µB.", "doubts": ["The electrode is strained by up to 5.4%.", "Some of these results are doubtful; see the notes after them."], "the_film's_bulk": {"lattice": "stress-free", "atoms_in_its_cell": 12, "that_cell's_r²SCAN+rVV10_edges_A": [5.636, 5.657, 4.96], "angles_deg": [90.0, 90.0, 119.9], "gaps_eV": {"r²SCAN+rVV10": 3.28, "PBEsol": 2.8, "LDA": 2.75, "RPBE": 2.94, "TASK": 3.93, "HSE06": 4.2}, "the_polar_phase's_r²SCAN+rVV10_polarisation_across_the_film_uC_per_cm2": 106.3, "its_PBEsol_optical_permittivity": 5.7}, "the_electrodes": {"crystal": "rock-salt TaN", "face": "Ta-ended TaN(111)", "r²SCAN+rVV10_bulk_a_b_c_A": [4.387, 4.387, 4.387], "principal_strains_to_fit_the_film_percent": [5.4, 4.9], "atomic_planes": 7, "atoms_in_its_first_plane": {"Ta": 6}}, "energy_to_make_it_eV": {"r²SCAN+rVV10": 3.69, "PBEsol": 3.19, "LDA": 3.61, "RPBE": 2.7, "the_methods_agree_in_sign": "yes", "PBEsol_on_a_finer_k-mesh": 3.17}, "without_the_defect": {"outcome": "It stays polar, with 97% of the bulk's polarisation across its middle.", "r²SCAN+rVV10_barriers_at_the_bottom_and_top_eV": {"for_electrons": [0.95, 0.45], "for_holes": [2.19, 2.69]}, "r²SCAN+rVV10_upward_field_MV_per_cm": -2.9}, "r²SCAN+rVV10_surroundings": {"the_emptied_site": {"height_above_the_bottom_cation_plane_A": 16.67, "its_nearest_atoms_before_A": "Al 1.87; Al 1.88; Al 1.88; Sc 2.09; N 2.95", "and_after_A": "Al 1.79; Al 1.87; Al 1.88; Sc 1.99; Ta 2.90; N 2.97; N 2.97"}, "electrons_that_the_electrode's_own_atoms_gain_at_the_bottom_and_top_by_Bader": [0.02, 0.17], "cation_planes_from_the_bottom": {"height_A": [0.0, 2.49, 4.95, 7.42, 9.88, 12.35, 14.83, 17.28], "cations'_offset_above_their_layer's_anions_A": [0.45, 0.48, 0.48, 0.48, 0.47, 0.48, 0.49, 0.44], "that_offset_in_the_bulk_A": [0.5, 0.5, 0.5, 0.5, 0.5, 0.5, 0.5, 0.5], "states_at_the_Fermi_level_per_eV_and_cation": [0.044, 0.0045, 0.00061, 0.00013, 0.00042, 0.0036, 0.019, 0.057], "cations'_mean_Bader_charge_e": [2.21, 2.23, 2.23, 2.23, 2.23, 2.23, 2.09, 1.49], "that_offset_without_the_defect_A": [0.45, 0.49, 0.48, 0.48, 0.48, 0.49, 0.49, 0.47], "the_defect's_shift_of_the_bands_against_the_Fermi_level_eV": [0.0, -0.01, -0.03, -0.04, -0.05, -0.08, -0.11, -0.19]}}, "r²SCAN+rVV10_structure": {"formula": "Sc16N65Al32Ta24", "cell_A": [[5.636, 0.0, 0.0], [0.0, 9.81, 0.0], [1.039, -1.469, 29.218]], "only_these_atoms_are_printed": "those within 4.5 Å of the defect", "the_emptied_site_x_y_z_A": [0.18, 3.1, 16.67], "atoms_x_y_z_A": "N 1.83 3.15 14.19; N 4.66 1.79 14.22; N 4.84 4.89 14.51; N 2.05 0.03 14.56; Al 2.88 1.75 14.79; Al 0.07 3.21 14.80; Sc 5.56 0.03 14.82; Al 0.02 6.60 14.84; Sc 2.73 4.92 14.84; N 3.01 1.98 16.63; N 0.10 6.69 16.70; N 5.51 0.06 17.00; N 2.69 4.95 17.03; Sc 4.87 4.80 17.05; Sc 2.02 0.17 17.08; Al 1.82 6.62 17.37; Al 1.82 3.23 17.39; Al 4.71 1.79 17.42; Ta 2.84 4.97 19.34; Ta 0.01 0.01 19.39; Ta 5.63 3.28 19.55; Ta 2.79 1.64 19.72; N 1.07 4.87 20.61; N 0.86 1.56 20.72"}, "notes_on_the_results": {"doubts": ["In this stack, the bottom electrode's plane 2, counted from the film, rearranged, with atoms 0.8 Å (rms) from its crystal's sites.", "In the capacitor that it's compared with, the bottom electrode's plane 2, counted from the film, rearranged, with atoms 0.8 Å (rms) from its crystal's sites.", "In the capacitor that it's compared with, in PBEsol and LDA a band edge at a face is within 0.3 eV of the Fermi level or past it, which may pin those methods there."]}, "run_times": ["r²SCAN+rVV10 relaxation of the film's bulk crystal in VASP (12 atoms): 1,844 s on 32 vCPUs (AMD EPYC).", "r²SCAN+rVV10, PBEsol, LDA, RPBE, TASK band edges of the film's bulk crystal in VASP (12 atoms): 82 s on 32 vCPUs (Intel Xeon).", "HSE06 band edges of the film's bulk crystal in VASP (12 atoms): 927 s on 32 vCPUs (AMD EPYC).", "r²SCAN+rVV10 Berry phases and PBEsol optical permittivity of the film's bulk crystal in VASP (12 atoms): 672 s on 32 vCPUs (AMD EPYC).", "r²SCAN+rVV10 relaxation of an electrode's bulk crystal in VASP (8 atoms): 528 s on 16 vCPUs (AMD EPYC).", "r²SCAN+rVV10 relaxation and single points of a molecule in VASP (2 atoms): 178 s on 16 vCPUs (AMD EPYC).", "search for an interface's structure with the learned potential PET-MAD, 2 runs (90 atoms): 377 to 562 s each on 32 vCPUs (AMD EPYC).", "first relaxation of a capacitor with the learned potential PET-MAD, 3 runs (114 to 138 atoms): 15 to 16 s each on 8 vCPUs (Intel Xeon).", "r²SCAN+rVV10 relaxation of a capacitor in VASP, with steps from PET-MAD, 8 runs (114 to 138 atoms): 1,174 to 4,366 s each on 32 vCPUs (AMD EPYC, Intel Xeon).", "search for a defect's site with the learned potential PET-MAD (138 atoms): 73 s on 32 vCPUs (Intel Xeon).", "r²SCAN+rVV10 single point of a capacitor in VASP, with Bader charges by critic2, 2 runs (137 to 138 atoms): 606 to 1,072 s each on 32 vCPUs (AMD EPYC).", "PBEsol, LDA, RPBE single points of a capacitor in VASP, 2 runs (137 to 138 atoms): 673 to 1,111 s each on 32 vCPUs (AMD EPYC, Intel Xeon).", "PBEsol single point of a capacitor in VASP, 2 runs (137 to 138 atoms): 808 to 1,137 s each on 32 vCPUs (Intel Xeon).", "r²SCAN+rVV10 single point of a capacitor with spin in VASP, 2 runs (137 to 138 atoms): 1,520 to 3,582 s each on 32 vCPUs (AMD EPYC).", "TASK single point of a capacitor in VASP (138 atoms): 931 s on 32 vCPUs (AMD EPYC).", "r²SCAN+rVV10 band edges and Berry phase of a crystal that repeats the film's middle in VASP (12 atoms): 222 s on 32 vCPUs (AMD EPYC)."]}